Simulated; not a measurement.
{"property": "ideal strength in uniaxial strain", "host": "BAs", "host_structure": "zinc-blende", "load": "uniaxial strain normal to (1 0 0)", "series": ["Ideal strengths of zinc-blende BAs", "The ideal strength of zinc-blende crystals in uniaxial strain normal to (1 0 0)"], "definition": "The crystal is stretched along z, the normal to (1 0 0), with that plane's lattice held, as in a film on a rigid substrate. Its atoms relax, and its planes may slide. The x axis is along [0 1 0]. The ideal strength is the first peak of the true stress against the engineering strain, along a path that keeps the cell's periodicity and the symmetry that the load leaves. It is an upper bound for a crystal with no defects, and real ones usually fail far below it.", "method": "r²SCAN, PBEsol and RPBE each relaxed the crystal and followed its own path, in VASP 6.6.1 (a patched build), in a cell of 2 atoms with 10,648 k-points and Gaussian smearing of 0.1 eV. All values are from plane waves to 600 eV and the PAW datasets B_GW and As_d. Stresses were corrected for the basis's Pulay stress. An optimiser of ours relaxed whatever the load's symmetry leaves free, until what was left should change the stress by about 1% or 0.02 GPa, though a point, even the peak, can be some 6% high where the crystal is about to give way. A fall of under 2% or 0.03 GPa isn't counted as a peak. The peak is the highest calculated point, so its strain can be off by half a step, and its stress can be about 2% low. HSE06 is a single point at r²SCAN's peak, on 216 k-points. Its stress is the slope of its energy along that path, with r²SCAN's change to the finer mesh added, so it only estimates its own peak. The runs had no spin, and at the highest stress a start from parallel moments found no lower state. r²SCAN's path was tested near its highest stress, and further back if it was unstable there. The test took the phonons by finite displacements (Phonopy), at the 16 wavevectors of a supercell of 32 atoms with 64 k-points, and long waves in every direction from the elastic constants under that stress. It misses instabilities at other wavevectors, and any that has healed by that strain. Wavevectors are in the conventional cell's reciprocal vectors. Gaps are those on the k-mesh. There is no spin–orbit coupling, zero-point motion or temperature.", "known_errors": "Values of this sort haven't been checked against measurements. In a sample of cases, a finer k-mesh with less smearing moved most peaks by under 1%, but several metals' by up to 7%. Where a curve pauses, the mesh can also decide whether that pause counts as the first peak, and so change the value severalfold. Single points in a second code, our DFT code, on the same structures gave most peak stresses within 2%, and all over 1 GPa within 6%. Where PBEsol's peak was estimated in the same way as HSE06's, as a test, it missed that functional's own by 1% at the median, but by over 10% in a few cases.", "peak_stress_GPa": {"r2SCAN": 51.6, "PBEsol": 49.6, "RPBE": 44.8, "HSE06": 55.4}, "agreement": "The methods span 10.6 GPa, or 21% of their mean size.", "strain_at_the_peak_percent": {"r2SCAN": 33.0, "PBEsol": 33.0, "RPBE": 33.0}, "how_the_path_ends": {"r2SCAN, PBEsol and RPBE": "The stress passes through a smooth peak."}, "earlier_instability": "In r²SCAN no tested phonon or long wave is clearly unstable at a strain of 27.0%, where the stress is 97% of its highest.", "peak_stress_over_modulus_under_this_load_r2SCAN": 0.179, "unstrained_crystal": {"space_group": "F-43m (216)", "conventional_cell_to_which_the_indices_refer": {"r2SCAN": {"a_ang": 4.786}, "PBEsol": {"a_ang": 4.767}, "RPBE": {"a_ang": 4.839}}, "modulus_under_this_load_from_the_elastic_constants_r2SCAN_GPa": 287, "the_same_from_a_parabola_through_the_path's_first_three_points_r2SCAN_GPa": 286, "structure_r2SCAN": {"cell_ang": [[2.393, 2.393, 0.0], [0.0, 2.393, 2.393], [2.393, 0.0, 2.393]], "atoms_ang": ["B 0.000 0.000 0.000", "As 1.196 1.196 1.196"]}}, "path_r2SCAN": {"columns": ["strain_percent", "stress_GPa", "energy_meV_per_atom", "volume_change_percent", "the_B–As_bond_that_stretches_most_ang", "gap_eV"], "rows": ["0.0 | 0.0 | 0.0 | 0.0 | 2.072 | 1.37", "1.2 | 3.39 | 1.8 | 1.2 | 2.081 | 1.28", "3.0 | 8.31 | 10.8 | 3.0 | 2.093 | 1.17", "6.0 | 16.0 | 42.2 | 6.0 | 2.115 | 0.98", "9.0 | 23.0 | 92.3 | 9.0 | 2.136 | 0.8", "12.0 | 29.3 | 159.6 | 12.0 | 2.158 | 0.64", "15.0 | 35.0 | 242.2 | 15.0 | 2.181 | 0.48", "18.0 | 40.0 | 338.5 | 18.0 | 2.204 | 0.33", "21.0 | 44.3 | 446.8 | 21.0 | 2.227 | 0.17", "24.0 | 47.7 | 565.1 | 24.0 | 2.25 | 0.0", "27.0 | 49.9 | 690.6 | 27.0 | 2.274 | 0.0", "30.0 | 51.2 | 820.5 | 30.0 | 2.298 | 0.0", "33.0 | 51.6 | 952.5 | 33.0 | 2.323 | 0.0", "36.0 | 51.0 | 1084.2 | 36.0 | 2.348 | 0.0", "39.0 | 49.5 | 1213.3 | 39.0 | 2.373 | 0.0"]}, "tests_of_stability_r2SCAN": {"columns": ["strain_percent", "lowest_phonon", "stiffness_of_the_softest_long_wave_GPa"], "rows": ["27.0 | 3.60 THz at q = (0, 1, 0) | 8.3"]}, "path_PBEsol_strain_percent_and_stress_GPa": "0.0 0.01; 1.2 3.29; 3.0 8.05; 6.0 15.5; 9.0 22.3; 12.0 28.5; 15.0 34.0; 18.0 38.9; 21.0 43.0; 24.0 46.2; 27.0 48.2; 30.0 49.3; 33.0 49.6; 36.0 48.8; 39.0 47.3", "path_RPBE_strain_percent_and_stress_GPa": "0.0 -0.01; 1.2 3.06; 3.0 7.45; 6.0 14.3; 9.0 20.6; 12.0 26.2; 15.0 31.2; 18.0 35.6; 21.0 39.3; 24.0 42.0; 27.0 43.8; 30.0 44.6; 33.0 44.8; 36.0 44.1; 39.0 42.6", "at_the_highest_stress_r2SCAN": {"space_group": "I-4m2 (119)", "stresses_xx_yy_zz_yz_xz_xy_GPa_tension_positive": [1.79, 1.79, 51.6, 0.0, 0.0, 0.0], "bonds_in_the_cell_with_their_lengths_unstrained_and_here_ang": ["4 B–As: 2.07 to 2.32"], "structure": {"cell_ang": [[2.393, 2.393, 0.0], [0.0, 2.393, 3.183], [2.393, 0.0, 3.183]], "atoms_ang": ["B 0.000 0.000 0.000", "As 1.196 1.196 1.591"]}}, "gaps_there_on_HSE06's_mesh_eV": {"HSE06": 0.0, "r2SCAN": 0.0}, "run_times": ["r²SCAN relaxation of the crystal, in VASP (2 atoms): 215 s on 16 vCPUs (AMD EPYC).", "r²SCAN relaxations along the path, in VASP (2 atoms): 675 s on 16 vCPUs (AMD EPYC).", "r²SCAN single point at the peak, and a trial of moments, in VASP (2 atoms): 182 s on 16 vCPUs (AMD EPYC).", "HSE06 single point at the peak, in VASP (2 atoms): 119 s on 32 vCPUs (Intel Xeon).", "r²SCAN single point at the peak, in VASP (2 atoms): 15 s on 16 vCPUs (AMD EPYC).", "r²SCAN phonons and stiffness of the unstrained crystal, in VASP (32 atoms): 1,911 s on 32 vCPUs (AMD EPYC).", "r²SCAN phonons and stiffness of the strained crystal, in VASP (32 atoms): 1,521 s on 32 vCPUs (Intel Xeon).", "PBEsol relaxation of the crystal, in VASP (2 atoms): 19 s on 16 vCPUs (Intel Xeon).", "PBEsol relaxations along the path, in VASP (2 atoms): 244 s on 16 vCPUs (AMD EPYC).", "RPBE relaxation of the crystal, in VASP (2 atoms): 25 s on 16 vCPUs (AMD EPYC).", "RPBE relaxations along the path, in VASP (2 atoms): 234 s on 16 vCPUs (AMD EPYC)."]}